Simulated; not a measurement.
{"formula": "Rb2TaCl6", "space_group": "I4/mmm", "property": "altermagnetism and spin splitting", "method": {"name": "r²SCAN+rVV10", "program": "dft", "known_error": "Its classing of a given order agreed with a second analysis for all 137 antiferromagnets in our tests, so it is as sure as the calculated order and structure."}, "notes": ["In the calculated order, spins are opposed in half of the Ta–Ta pairs at 6.96 Å and in all at 7.22 Å. The real crystal's pattern can be another.", "The values leave out spin–orbit coupling.", "The remaining notes are on the crystal's structure and ground state.", "Without a U, the gap in r²SCAN+rVV10 of a compound with moments on an open d shell can be several times too narrow.", "The magnetic orders were compared without spin–orbit coupling, which is strong on Ta, and can change which is lowest.", "r²SCAN+rVV10 can choose the wrong magnetic order, or give one to a crystal that really has none."], "structure": {"cell": {"a": 7.221, "c": 9.463}, "sites": [["Rb", "4d", 0, 0.5, 0.25], ["Ta", "2a", 0, 0, 0], ["Cl", "4e", 0, 0, 0.2505], ["Cl", "8h", 0.2383, 0.2383, 0]], "relaxed_in": "r²SCAN+rVV10", "starting_structure": "a guess, made by putting other elements into another crystal's structure, and relaxing or resizing it with learned potentials"}, "values": {"is_altermagnet": false, "largest_spin_moment_within_a_sphere_μB": 0.53}, "ground_state": {"method": "r²SCAN+rVV10", "program": "dft", "energy_above_hull_meV_per_atom": 0, "magnetic_order": "antiferromagnetic"}, "notes_on_the_results": {"notes": ["It isn't an altermagnet, since a translation takes one spin's atoms to the other's, which makes the two spins' bands the same at every k-point. None of the orders that were searched is one."]}}